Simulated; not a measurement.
{"material": "amorphous Si₉₁Mg₉ oxide", "family": "silicate, aluminate and oxynitride glasses", "design": {"Al": 0, "Mg": 9, "Sr": 0, "La": 0, "Y": 0, "Sc": 0, "Ta": 0, "Ti": 0, "nitrogen": 0}, "nominal_atomic_percent": {"Si": 31.27, "Mg": 3.09, "O": 65.64}, "method": "One small cell of this glass, which a learned potential quenched from the melt. r²SCAN in the DFT code relaxed the atoms without spin, in a cell whose volume the potential had set, and HSE06 was run on the result. A gap lies between a cell's highest filled and lowest empty levels at Γ, so tail and defect states count. The formation energy is from the elements' crystals and O₂ and N₂ molecules, with no correction. The quench is many orders of magnitude faster than any real melt's, and the glass has no hydrogen or pores, so a deposited film may be denser or lighter. This composition may crystallise or unmix when it is really melted.", "check_against_measurements": "None of these values has been checked against measurements.", "atoms_in_the_cell": {"Mg": 2, "O": 52, "Si": 25}, "shows_crystalline_order": false, "formation_energy_ev_per_atom": -2.89, "r2scan_gap_ev": 4.812, "hse06_gap_ev": 5.908, "relaxation": {"converged": true, "steps": 5, "energy_change_ev": -0.07, "largest_force_left_ev_per_angstrom": 0.035}, "structure_from_the_learned_potential": {"cubic_cell_side_angstrom": 10.536, "positions_angstrom": {"Mg": [[6.131, 2.961, 7.532], [10.088, 8.449, 8.753]], "O": [[4.061, 6.207, 2.069], [6.169, 4.802, 1.291], [5.88, 4.302, 9.158], [2.518, 4.78, 0.366], [1.429, 2.535, 10.001], [9.387, 6.384, 1.508], [1.671, 7.122, 6.759], [3.913, 4.963, 5.24], [7.887, 8.385, 0.155], [7.515, 9.197, 4.441], [2.872, 4.092, 2.888], [7.747, 2.107, 7.3], [0.478, 0.253, 1.765], [10.482, 8.583, 0.293], [4.01, 0.177, 9.06], [3.888, 10.516, 6.419], [4.815, 9.354, 4.252], [1.385, 6.197, 2.268], [0.262, 9.237, 7.2], [0.164, 4.093, 1.26], [2.976, 8.289, 8.81], [10.198, 2.206, 8.079], [8.907, 4.475, 7.62], [6.004, 5.774, 3.907], [8.27, 4.519, 10.148], [10.156, 8.166, 4.92], [5.049, 8.873, 10.523], [0.421, 0.176, 9.625], [6.144, 3.605, 5.473], [1.628, 3.669, 5.122], [6.41, 2.703, 3.062], [3.856, 5.979, 8.177], [0.307, 4.839, 9.347], [4.057, 2.456, 4.428], [6.298, 7.307, 1.678], [6.119, 6.843, 9.406], [2.151, 9.053, 5.085], [4.411, 2.311, 7.504], [4.123, 7.906, 6.387], [6.762, 2.427, 0.525], [6.201, 0.922, 4.934], [2.466, 9.613, 0.418], [9.706, 0.091, 4.072], [0.296, 2.296, 3.393], [6.411, 0.201, 2.434], [9.635, 3.056, 5.612], [8.666, 1.499, 2.063], [9.198, 6.798, 8.927], [10.127, 4.813, 3.686], [9.112, 8.685, 2.515], [2.009, 1.209, 7.752], [5.991, 5.698, 6.833]], "Si": [[6.319, 7.87, 0.143], [3.617, 0.973, 7.671], [0.886, 9.96, 0.462], [1.117, 4.044, 10.472], [5.527, 5.144, 5.349], [10.481, 5.4, 2.211], [9.122, 9.113, 4.068], [10.042, 1.042, 2.805], [5.685, 2.371, 4.476], [7.057, 1.67, 1.974], [0.885, 1.541, 8.828], [0.135, 3.475, 4.479], [6.241, 10.122, 3.982], [6.802, 4.004, 0.031], [2.728, 5.345, 1.881], [9.161, 7.945, 1.106], [9.089, 2.911, 7.139], [3.734, 9.23, 5.488], [5.454, 5.755, 8.403], [9.278, 5.223, 9.017], [3.115, 7.289, 7.525], [3.652, 9.363, 9.843], [0.887, 8.429, 5.984], [3.089, 3.776, 4.461], [5.655, 5.972, 2.299]]}}, "structure_relaxed_by_dft": {"cubic_cell_side_angstrom": 10.536, "positions_angstrom": {"Mg": [[6.154, 2.913, 7.536], [10.049, 8.455, 8.712]], "O": [[4.051, 6.201, 2.068], [6.147, 4.793, 1.293], [5.883, 4.279, 9.147], [2.515, 4.78, 0.367], [1.434, 2.538, 10.005], [9.398, 6.408, 1.513], [1.673, 7.125, 6.754], [3.912, 4.951, 5.23], [7.86, 8.389, 0.164], [7.539, 9.211, 4.466], [2.861, 4.086, 2.891], [7.777, 2.081, 7.318], [0.467, 0.264, 1.746], [10.45, 8.608, 0.271], [4.022, 0.174, 9.068], [3.918, 10.518, 6.431], [4.846, 9.34, 4.268], [1.385, 6.198, 2.273], [0.253, 9.241, 7.18], [0.171, 4.111, 1.261], [2.991, 8.283, 8.793], [10.231, 2.241, 8.067], [8.886, 4.47, 7.63], [5.995, 5.754, 3.907], [8.262, 4.532, 10.158], [10.181, 8.18, 4.895], [5.037, 8.859, 10.534], [0.43, 0.189, 9.608], [6.144, 3.587, 5.477], [1.62, 3.663, 5.125], [6.394, 2.694, 3.062], [3.851, 5.964, 8.174], [0.301, 4.847, 9.34], [4.051, 2.455, 4.431], [6.294, 7.291, 1.688], [6.101, 6.817, 9.424], [2.17, 9.068, 5.108], [4.42, 2.315, 7.525], [4.138, 7.909, 6.399], [6.768, 2.417, 0.519], [6.199, 0.928, 4.948], [2.451, 9.599, 0.405], [9.708, 0.108, 4.065], [0.295, 2.311, 3.372], [6.439, 0.197, 2.454], [9.622, 3.051, 5.601], [8.666, 1.522, 2.059], [9.174, 6.802, 8.926], [10.135, 4.825, 3.687], [9.094, 8.719, 2.508], [2.033, 1.207, 7.751], [5.992, 5.671, 6.837]], "Si": [[6.3, 7.856, 0.154], [3.634, 0.975, 7.682], [0.875, 9.975, 0.439], [1.114, 4.047, 10.465], [5.523, 5.117, 5.355], [10.484, 5.408, 2.212], [9.138, 9.13, 4.071], [10.04, 1.052, 2.795], [5.672, 2.368, 4.477], [7.056, 1.674, 1.977], [0.901, 1.555, 8.813], [0.128, 3.479, 4.478], [6.262, 10.128, 4.006], [6.801, 4.001, 0.038], [2.713, 5.335, 1.883], [9.15, 7.965, 1.108], [9.092, 2.914, 7.14], [3.755, 9.234, 5.501], [5.443, 5.733, 8.407], [9.275, 5.232, 9.008], [3.114, 7.277, 7.511], [3.644, 9.355, 9.832], [0.901, 8.441, 5.984], [3.08, 3.766, 4.46], [5.635, 5.958, 2.306]]}}, "run_times": ["a learned potential's quench at 7 K/ps in LAMMPS, 4 melts to a run, 4 runs (399 to 401 atoms): 4,793 to 4,873 s each on 4 vCPUs (AMD EPYC).", "a learned potential's quench of 6 small cells in LAMMPS (79 atoms): 282 s on 4 vCPUs (AMD EPYC).", "r²SCAN relaxation, 6 runs (79 to 81 atoms): 19 to 45 s each on 16 vCPUs (AMD EPYC, Intel Xeon).", "r²SCAN single point, 6 runs (79 to 81 atoms): 5 to 12 s each on 16 vCPUs (AMD EPYC).", "HSE06 single point, 6 runs (79 to 81 atoms): 13 to 23 s each on 16 vCPUs (AMD EPYC, Intel Xeon)."]}